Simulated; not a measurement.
{"formula": "YMnNi4", "space_group": "Cmmm", "property": "orbital make-up of the electronic states", "method": {"name": "r²SCAN, with Löwdin's projections of the states", "program": "our DFT code", "known_error": "In our tests on 61 crystals, our DFT code and VASP agreed within 0.05 eV on a centre and 1 point on a share nine times in ten, but another choice of orbitals often changes a share by 10 to 60% of itself, and typically moves a centre by 0.1 eV, or by 0.3 for an early metal's d and 0.7 for a metal's p."}, "notes": ["Our DFT code projects the states on free atoms' orbitals, made orthogonal by Löwdin's method, and our own script averages over energy, so counts and shares are approximate.", "A shell's centre is the mean energy of the middle 80% of its filled states, over all its element's atoms, and its marks are the means around their 10% and 90% points. Its count includes its share of the bonds, so a formally empty shell has one too.", "Energies are from the Fermi level, and states are counted down to −12 eV, or −17 for Y 4d. A shell may have gaps between its marks, so its centre is a mean and needn't be a level. Weight in a distant band can pull a mark far out, and the centre too.", "Densities of states are of both spins, and are converged to about 5%, except beside narrow peaks and in dips. Those at the Fermi level are averaged over about 0.1 eV, so beside a steep edge they take in its tail.", "The rest of the states lies in shells that aren't named, such as most elements' outer s, or in no orbital, as between the atoms. Most metals' empty p shells aren't projected on, so their neighbours' counts and shares take in part of that weight.", "The d shell of Y is wide enough to take in part of the neighbours' states, so its weight in the filled states and at the Fermi level can be too high.", "The remaining notes are on the crystal's structure and ground state.", "r²SCAN can give a metal moments that are too large, or that the real one lacks, and can choose the wrong order."], "values": {"filled_shells": {"Y 4d": {"electrons_per_atom": 2.3, "centre_eV": -2.58, "lower_mark_eV": -4.8, "upper_mark_eV": -0.6}, "Mn 3d": {"electrons_per_atom": 5.7, "centre_eV": -2.71, "lower_mark_eV": -4.2, "upper_mark_eV": -0.8}, "Ni 3d": {"electrons_per_atom": 8.9, "centre_eV": -1.85, "lower_mark_eV": -3.4, "upper_mark_eV": -0.6}}, "states_at_the_fermi_level_per_eV_per_atom": 0.58, "mean_states_per_eV_per_atom_in_ranges_from_the_fermi_level": {"−1.5 to 0 eV": 1.88, "−0.3 to 0 eV": 0.78, "0 to 0.3 eV": 0.46, "0 to 1.5 eV": 0.56}, "shares_at_the_fermi_level_percent": {"Ni 3d": 57, "Y 4d": 13, "Mn 3d": 9, "the rest": 21}, "states_at_the_fermi_level_per_eV_per_atom_of_its_element": {"Y 4d": 0.44, "Mn 3d": 0.31, "Ni 3d": 0.5}}, "structure": {"cell": {"a": 4.922, "b": 8.496, "c": 3.997}, "sites": [["Y", "2a", 0, 0, 0], ["Mn", "2c", 0.5, 0, 0.5], ["Ni", "4f", 0.25, 0.25, 0.5], ["Ni", "4i", 0, 0.3259, 0]], "relaxed_in": "r²SCAN", "starting_structure": "a guess, made by putting other elements into another crystal's structure, and relaxing or resizing it with learned potentials"}, "ground_state": {"method": "r²SCAN", "program": "our DFT code", "energy_above_hull_meV_per_atom": 6, "magnetic_order": "ferromagnetic"}, "notes_on_the_results": {"notes": ["Within 1.5 eV of the Fermi level the density of states, per eV and atom and averaged over about 0.1 eV, is highest (2.49) at −0.60 eV. Within 1.5 eV of the Fermi level it is lowest (0.32) at +0.35 eV."]}, "run_times": {"this_property": ["Our DFT code, r²SCAN single point with density of states (6 atoms, 576 k-points, 4,352-point k-mesh for the density of states, spin-polarised): 45 s on 16 vCPUs (AMD EPYC)."]}}